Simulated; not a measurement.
{"formula": "Nb10Ga6C", "space_group": "P-31m", "property": "phonon spectrum", "method": {"name": "harmonic phonons by finite displacements in r²SCAN", "program": "The DFT code for the forces and phonopy 4.13 for the interpolation, with our own scripts for the force constants and sums", "known_error": "In our tests on crystals that r²SCAN makes metals without moments, the entropy at 298 K was typically 2% from the measured one and at worst 13% too low (13 crystals), the highest optical frequency at Γ, without any longitudinal shift, typically 4% and at worst 14% (14), and the zone's boundary wasn't tested."}, "notes": ["The force constants are from frozen waves at 4 distinct wavevectors, on a superlattice that is at least 10 Å across.", "The electrons are smeared by 0.15 eV, which weakens any anomaly that comes from the Fermi surface.", "The sums over the modes are given whether or not the crystal survives to each temperature, and leave out anharmonicity, thermal expansion and the electrons' part.", "The k-points can move a metal's low modes far: in our tests a denser mesh raised one by half in one metal, and made a large imaginary one real in another.", "An instability that the Fermi surface causes between the calculated wavevectors could be missed, as could a weak one to a uniform strain.", "The Debye temperature is that of a Debye spectrum with the same mean frequency, and can lie far from the usual one, which rests on the sound waves.", "The dispersion's lines are in the reciprocal axes of the conventional cell, and run from Γ up to the wave that doubles the primitive cell. A point with * is interpolated, which is least sure for the lowest branches, and can make a real mode imaginary."], "values": {"has_imaginary_modes": false, "highest_frequency_cm-1": 536, "optical_frequencies_at_gamma_cm-1": [66, 66, 116, 116, 121, 121, 128, 134, 134, 140, 144, 144, 152, 155, 159, 166, 166, 166, 170, 170, 172, 176, 176, 190, 190, 199, 200, 215, 215, 226, 227, 236, 236, 246, 246, 246, 255, 255, 261, 261, 266, 284, 284, 310, 322, 527, 534, 534], "frequencies_at_zone_boundary_cm-1": {"M": [65, 69, 79, 86, 92, 95, 96, 113, 113, 116, 126, 132, 133, 140, 142, 148, 150, 157, 165, 170, 173, 175, 177, 180, 182, 187, 191, 194, 194, 204, 210, 213, 217, 219, 223, 239, 240, 241, 243, 248, 252, 256, 259, 276, 285, 287, 315, 316, 528, 533, 534], "A": [87, 87, 101, 101, 104, 108, 108, 113, 113, 130, 130, 139, 139, 140, 141, 144, 151, 160, 166, 166, 167, 167, 167, 177, 177, 178, 178, 179, 214, 214, 215, 215, 218, 219, 222, 224, 242, 249, 253, 253, 255, 255, 274, 274, 278, 278, 288, 290, 523, 536, 536], "L": [87, 96, 100, 101, 104, 110, 115, 120, 120, 127, 132, 136, 137, 143, 145, 146, 150, 160, 160, 162, 167, 171, 173, 175, 179, 189, 196, 199, 202, 206, 206, 208, 219, 224, 230, 230, 234, 236, 249, 250, 251, 255, 275, 279, 283, 284, 285, 286, 524, 534, 535]}, "dispersion_cm-1": {"(ζ, 0, 0)": {"ζ = 0": [0, 0, 0, 66, 66, 116, 116, 121, 121, 128, 134, 134, 140, 145, 145, 152, 155, 159, 166, 166, 166, 170, 170, 172, 176, 176, 190, 190, 199, 200, 215, 215, 226, 227, 236, 236, 246, 246, 246, 255, 255, 261, 261, 266, 284, 284, 310, 322, 527, 534, 534], "ζ = 1/4*": [41, 47, 66, 70, 79, 111, 111, 116, 121, 122, 123, 127, 130, 143, 148, 150, 150, 154, 161, 163, 169, 173, 176, 177, 186, 186, 195, 196, 197, 205, 212, 216, 220, 221, 231, 234, 238, 239, 249, 250, 257, 257, 260, 275, 284, 286, 312, 320, 527, 533, 534], "ζ = 1/2": [65, 69, 79, 86, 92, 95, 96, 113, 113, 116, 126, 132, 133, 140, 142, 148, 150, 157, 165, 170, 173, 175, 177, 180, 182, 187, 191, 194, 194, 204, 210, 213, 217, 219, 223, 239, 240, 241, 243, 248, 252, 256, 259, 276, 285, 287, 315, 316, 528, 533, 534]}, "(ζ, ζ, 0)": {"ζ = 0": [0, 0, 0, 66, 66, 116, 116, 121, 121, 128, 134, 134, 140, 145, 145, 152, 155, 159, 166, 166, 166, 170, 170, 172, 176, 176, 190, 190, 199, 200, 215, 215, 226, 227, 236, 236, 246, 246, 246, 255, 255, 261, 261, 266, 284, 284, 310, 322, 527, 534, 534], "ζ = 1/3*": [64, 80, 80, 80, 90, 90, 105, 105, 112, 117, 117, 142, 142, 149, 149, 150, 158, 158, 159, 164, 167, 170, 170, 177, 177, 184, 192, 192, 199, 203, 208, 217, 221, 221, 226, 229, 229, 245, 245, 247, 256, 256, 262, 277, 277, 290, 316, 316, 528, 533, 533], "ζ = 1/2": [65, 69, 79, 86, 92, 95, 96, 113, 113, 116, 126, 132, 133, 140, 142, 148, 150, 157, 165, 170, 173, 175, 177, 180, 182, 187, 191, 194, 194, 204, 210, 213, 217, 219, 223, 239, 240, 241, 243, 248, 252, 256, 259, 276, 285, 287, 315, 316, 528, 533, 534]}, "(0, 0, ζ)": {"ζ = 0": [0, 0, 0, 66, 66, 116, 116, 121, 121, 128, 134, 134, 140, 145, 145, 152, 155, 159, 166, 166, 166, 170, 170, 172, 176, 176, 190, 190, 199, 200, 215, 215, 226, 227, 236, 236, 246, 246, 246, 255, 255, 261, 261, 266, 284, 284, 310, 322, 527, 534, 534], "ζ = 1/4*": [59, 59, 81, 81, 83, 105, 105, 121, 121, 127, 136, 136, 144, 145, 152, 152, 152, 154, 154, 155, 164, 167, 167, 181, 181, 192, 192, 192, 194, 203, 203, 207, 222, 228, 229, 229, 241, 250, 250, 256, 256, 266, 266, 272, 282, 282, 291, 311, 525, 535, 535], "ζ = 1/2": [87, 87, 101, 101, 104, 108, 108, 113, 113, 130, 130, 139, 139, 140, 141, 144, 151, 160, 166, 166, 167, 167, 167, 177, 177, 178, 178, 179, 214, 214, 215, 215, 218, 219, 222, 224, 242, 249, 253, 253, 255, 255, 274, 274, 278, 278, 288, 290, 523, 536, 536]}}, "density_of_states": {"bin_width_cm-1": 40, "percent_of_modes": [0, 3, 14, 19, 20, 17, 14, 7, 0, 0, 0, 0, 0, 6]}, "mean_frequency_cm-1": 204, "mean_frequency_by_element_cm-1": {"Nb": 180, "Ga": 193, "C": 513}, "debye_temperature_of_the_mean_frequency_K": 392, "widest_gap_cm-1": 201, "branch_groups": [{"branches": 48, "range_cm-1": [0, 322], "kinetic_energy_percent": {"Nb": 62, "Ga": 37}}, {"branches": 3, "range_cm-1": [523, 536], "kinetic_energy_percent": {"C": 95}}], "zero_point_energy_meV_per_atom": 38.0, "vibrational_free_energy_meV_per_atom": {"50 K": 38, "100 K": 35, "200 K": 20, "298 K": -5, "600 K": -125, "1000 K": -343}, "vibrational_entropy_J_per_K_mol_atoms": {"50 K": 1.9, "100 K": 8.3, "200 K": 20.4, "298 K": 29.1, "600 K": 45.7, "1000 K": 58.3}, "isochoric_heat_capacity_J_per_K_mol_atoms": {"50 K": 5.0, "100 K": 13.7, "200 K": 20.6, "298 K": 22.7, "600 K": 24.3, "1000 K": 24.7}, "isochoric_specific_heat_at_298_K_J_per_g_K": 0.284, "mean_on_site_force_constant_N_per_m": {"Nb": 201, "Ga": 171, "C": 191}, "rms_displacement_along_one_axis_at_298_K_Å": {"Nb": 0.063, "Ga": 0.07, "C": 0.07}, "rms_displacement_along_one_axis_at_0_K_Å": {"Nb": 0.034, "Ga": 0.038, "C": 0.055}, "rms_displacement_by_axis_at_298_K_Å": {"Nb": {"c": 0.066, "perpendicular to c": 0.062}, "Ga": {"c": 0.083, "perpendicular to c": 0.062}, "C": {"c": 0.072, "perpendicular to c": 0.068}}}, "structure": {"cell": {"a": 7.742, "c": 5.271}, "sites": [["Nb", "2c", "1/3", "2/3", 0], ["Nb", "2d", "1/3", "2/3", 0.5], ["Nb", "6k", 0.2364, 0, 0.2473], ["Ga", "6k", 0.4004, 0, 0.7462], ["C", "1a", 0, 0, 0]], "relaxed_in": "r²SCAN", "starting_structure": "a guess, made by putting other elements into another crystal's structure, and relaxing or resizing it with learned potentials"}, "ground_state": {"method": "r²SCAN", "program": "dft", "energy_above_hull_meV_per_atom": 0, "magnetic_order": "none"}, "notes_on_the_results": {"notes": ["The zone's boundary is listed only where a wave doubles the cell. The softest mode there has 55% of its kinetic energy on Nb and 45% on Ga. Ga moves furthest."]}, "run_times": {"this_property": ["r²SCAN single point, 52 runs: from 17 s (17 atoms, 384 k-points) to 5.5 min (34 atoms, 192 k-points) on 16 vCPUs, summing to 1.8 h.", "phonopy, phonon spectrum and thermal properties from given force constants (17 atoms): 2 s on 4 vCPUs (AMD EPYC).", "phonopy, phonon density of states from given force constants (17 atoms): 2 s on 4 vCPUs (AMD EPYC).", "phonopy, phonon dispersion from given force constants (17 atoms): 2 s on 4 vCPUs (AMD EPYC).", "Together these used 29 vCPU-hours."]}}